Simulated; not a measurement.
{"property": "cleavage with guests", "host": "Mo", "host_structure": "bcc", "plane": "(1 0 0)", "guest": "Ca on Mo sites", "coverage": "2.52 per nm², which is 1 in 4 of the plane's own cells", "series": ["The cleavage of bcc Mo on (1 0 0), with guests on Mo sites, 1 in 4 cells", "The cleavage of bcc Mo on (1 0 0), with Ca on Mo sites"], "definition": "The guests lie in an ordered sheet at the cut. The work of separation is the energy to part the crystal at a cut, per unit area, and so is the sum of the two new faces' energies. The rigid one moves the two sides apart with no atom relaxed, and the traction is its slope with the opening. The relaxed work's change for each guest is the guest's energy on the new face less that in the crystal, which is the segregation energy in Rice and Wang's theory of embrittlement. A negative one weakens the crystal. The number of guests is fixed, as in a fast fracture, and every cell is neutral. The relaxed work takes them from their lowest form in the crystal to their lowest on a face, and the rigid one parts the crystal as it has relaxed around them. The rigid values are those of one cut. The cut one layer further along, or one that leaves the guests on the other half, can be weaker. Other defects of the same atoms in the crystal, such as an interstitial guest beside a vacancy, weren't searched, and may be lower. The z axis is the plane's normal, so a slab's upper face is (1 0 0).", "method": "r²SCAN in VASP 6.6.1 (a patched build), on 40 sites that are 15.8 Å thick, in a cell of 6.30 × 6.30 Å, with about 12.5 Å of vacuum once they're apart. The learned potential PET-MAD ranked the plane's cuts, of which r²SCAN's lowest was taken, and searched the clean faces for a reconstruction in this cell. It then relaxed the guest from the faces' outermost Mo sites, and from each sort of Mo site in the crystal, in 22 relaxations. r²SCAN relaxed the lowest forms, and every value and structure here is DFT's. In the crystal the plane's lattice and the cell's lean were held, and its height relaxed on the coarser mesh, so the traction at no opening isn't quite zero. The guest was given no moment of its own in its relaxations. In the guest's relaxations, the host's own atoms were given moments only on a face whose clean form has some. Proposed forms in which a layer peels off, or a whole dense plane of a clean face slides onto other sites, were left out, since in a metastable crystal they begin another phase. The slab's middle, with 8 of its atoms, was held as in the crystal. The rest was relaxed on 18 k-points, and the energy is on 49 k-points, with Methfessel–Paxton smearing of 0.16 eV and, where its faces differ, a dipole correction. A relaxation had that only if the slab has a gap and its two vacuum levels differ by over 1 eV. The closed cell has the same points in the plane, and its cut was opened by lengthening its third vector, with fewer points along that as it opens, which can move the curve's tail by up to 3% of the work. All values are from plane waves to 600 eV and the PAW datasets Mo_sv_GW and Ca_sv_GW. Stresses were corrected for the basis's Pulay stress. Moments, parallel on each face, were tried on any d elements among the atoms that lose bonds. A magnetic state is given if it's over 4 meV lower, so where moments are just setting in, a traction can be too high by a few per cent of the peak. PBEsol, RPBE and r²SCAN+rVV10 repeated the key energies, and the traction at r²SCAN's peak, as single points on its structures, strained to their own lattices, but for r²SCAN+rVV10, which is on r²SCAN's. The other functionals had the starting moments of r²SCAN's magnetic states, and tried no others. Bader's charges are from critic2. Neighbours are listed out to 3.33 Å, or to 1.22 times the nearest one's distance if that is more, and gaps are those on the k-mesh. There is no spin–orbit coupling, zero-point motion or temperature.", "known_errors": "On the cases calculated so far, the main method missed its check against published measurements, most of them taken from abstracts or at second hand: against solutes' measured enthalpies of segregation to elements' surfaces, the sign was right in 63 of 69. The size was off by 85% (0.33 eV) at the median of 30, and typically 1.7 times the measured one, and the order was right in 87% of the pairs whose measurements differ by over 30%. In a few tests, a finer k-mesh, a thicker slab or single points in a second code, our DFT code, moved a guest's change in the relaxed work by about 0.01 eV, or under 1% of its cell's work. A harder search of 9 random cases moved none by over 0.01 eV. Those forms are included, but a face, or a guest on a site, may have a lower one too. The changes in the rigid work and the traction depend far more on the guest's form, and on how it lies to the cut: with N in AlN, two equally low forms give the first as 0.0 and −1.0 eV. ", "doubts": ["Some of these results are doubtful; see the notes after them."], "change_in_the_relaxed_work_eV_per_guest": {"r2SCAN": -4.58, "PBEsol": -4.52, "RPBE": -4.39, "r2SCAN+rVV10": -4.7}, "agreement_on_that_change": "The methods agree on the sign. They span 0.31 eV, or 7% of their mean size.", "change_in_the_relaxed_work_percent": {"r2SCAN": -27.1, "PBEsol": -26.1, "RPBE": -29.3, "r2SCAN+rVV10": -25.3}, "change_in_the_rigid_work_eV_per_guest": {"r2SCAN": -3.4, "PBEsol": -3.21, "RPBE": -3.15, "r2SCAN+rVV10": -3.5}, "change_in_the_peak_traction_percent": {"r2SCAN": -18.9, "PBEsol": -17.6, "RPBE": -19.7, "r2SCAN+rVV10": -18.4}, "agreement_on_the_traction's_change": "The methods agree on the sign. They span 2.1 percentage points, or 11% of their mean size.", "relaxed_work_of_separation_J_per_m2": {"with_guests": {"r2SCAN": 4.96, "PBEsol": 5.23, "RPBE": 4.21, "r2SCAN+rVV10": 5.59}, "clean": {"r2SCAN": 6.81, "PBEsol": 7.08, "RPBE": 5.96, "r2SCAN+rVV10": 7.48}}, "peak_traction_GPa": {"with_guests": {"r2SCAN": 34.8, "PBEsol": 34.8, "RPBE": 29.8, "r2SCAN+rVV10": 36.4}, "clean": {"r2SCAN": 42.9, "PBEsol": 42.2, "RPBE": 37.1, "r2SCAN+rVV10": 44.6}}, "cut": {"bonds_broken_in_the_cell": "16 Mo–Mo of 2.73 Å, 8 Mo–Mo of 3.15 Å", "outermost_atoms": "4 Mo on both faces", "gap_between_its_atomic_planes_ang": 1.58}, "perfect_crystal_r2SCAN": {"space_group": "Im-3m (229)", "conventional_cell_to_which_the_indices_refer": {"a_ang": 3.151}, "atoms": [{"element": "Mo", "neighbours_ang": "8 Mo at 2.729, 6 Mo at 3.151", "bader_charge_e": 0.0}]}, "guest_in_the_crystal_r2SCAN": {"distance_from_the_cut's_middle_ang": 0.82, "neighbours_ang": "8 Mo at 2.803, 4 Mo at 3.151, 2 Mo at 3.204", "bader_charge_e": 1.02, "expansion_along_the_normal_on_the_coarser_mesh_ang": 0.11, "that_on_the_finer_mesh_estimated_from_its_remaining_stress_ang": 0.08, "starts_on_the_coarser_mesh": [{"start": "one of the search's", "ended": "as the one given"}], "structure": {"cell_ang": [[6.303, 0.0, 0.0], [0.0, 6.303, 0.0], [0.0, 0.0, 15.865]], "atoms_ang": ["Mo 1.544 -1.544 0.847", "Mo 3.151 -3.151 2.410", "Mo 4.725 -4.725 3.989", "Mo 6.303 -6.303 5.545", "Mo 7.878 -7.878 7.139", "Mo 9.454 -9.454 8.712", "Mo 11.028 -11.028 10.290", "Mo 12.606 -12.606 11.910", "Mo 14.150 -14.150 13.432", "Mo 1.544 1.544 0.847", "Mo 3.151 0.000 2.407", "Mo 4.725 -1.578 3.989", "Mo 6.303 -3.151 5.562", "Mo 7.878 -4.728 7.139", "Mo 9.454 -6.303 8.716", "Mo 11.028 -7.881 10.290", "Mo 12.606 -9.454 11.872", "Mo 14.150 -11.061 13.432", "Mo 15.757 -12.606 15.072", "Mo 4.758 -1.544 0.847", "Mo 6.303 -3.151 2.407", "Mo 7.881 -4.725 3.989", "Mo 9.454 -6.303 5.562", "Mo 11.030 -7.878 7.139", "Mo 12.606 -9.454 8.716", "Mo 14.183 -11.028 10.290", "Mo 15.757 -12.606 11.872", "Mo 17.364 -14.150 13.432", "Mo 18.908 -15.757 15.072", "Mo 4.758 1.544 0.847", "Mo 6.303 0.000 2.369", "Mo 7.881 -1.578 3.989", "Mo 9.454 -3.151 5.567", "Mo 11.030 -4.728 7.139", "Mo 12.606 -6.303 8.734", "Mo 14.183 -7.881 10.290", "Mo 15.757 -9.454 11.869", "Mo 17.364 -11.061 13.432", "Mo 18.908 -12.606 15.072", "Ca 15.757 -15.757 15.072"]}}, "guest_on_a_face_r2SCAN": {"face": "upper", "height_over_the_host's_outermost_atom_ang": 0.99, "neighbours_ang": "1 Mo at 3.250, 2 Mo at 3.273, 1 Mo at 3.291, 2 Mo at 3.322, 2 Mo at 3.334, 1 Mo at 3.956", "bader_charge_e": 1.27, "work_function_eV": {"upper_face": 3.16, "lower_face": 3.99}, "starts_on_the_coarser_mesh": [{"start": "one of the search's", "ended": "as the one given"}], "structure": {"cell_ang": [[6.303, 0.0, 0.0], [0.0, 6.303, 0.0], [0.0, 0.0, 26.7]], "atoms_ang": ["Mo 1.748 -1.402 6.367", "Mo 3.139 -3.164 7.804", "Mo 4.730 -4.726 9.407", "Mo 6.300 -6.306 10.974", "Mo 7.879 -7.879 12.553", "Mo 9.454 -9.454 14.128", "Mo 11.029 -11.028 15.709", "Mo 12.605 -12.607 17.275", "Mo 14.174 -14.169 18.882", "Mo 1.401 1.400 6.366", "Mo 3.160 0.009 7.802", "Mo 4.724 -1.579 9.409", "Mo 6.301 -3.153 10.967", "Mo 7.879 -4.727 12.553", "Mo 9.454 -6.303 14.128", "Mo 11.029 -7.880 15.708", "Mo 12.605 -9.452 17.245", "Mo 14.177 -11.035 18.885", "Mo 15.761 -12.572 20.196", "Mo 4.556 -1.747 6.372", "Mo 6.312 -3.143 7.802", "Mo 7.875 -4.730 9.406", "Mo 9.453 -6.305 10.967", "Mo 11.030 -7.879 12.553", "Mo 12.606 -9.454 14.128", "Mo 14.188 -11.024 15.712", "Mo 15.759 -12.606 17.245", "Mo 17.345 -14.170 18.880", "Mo 18.942 -15.753 20.196", "Mo 4.901 1.747 6.367", "Mo 6.292 -0.011 7.805", "Mo 7.880 -1.574 9.407", "Mo 9.451 -3.155 10.967", "Mo 11.030 -4.727 12.553", "Mo 12.606 -6.303 14.128", "Mo 14.184 -7.880 15.709", "Mo 15.757 -9.454 17.309", "Mo 17.346 -11.038 18.882", "Mo 18.858 -12.656 20.273", "Ca 15.784 -15.730 21.265"]}}, "clean_slab_r2SCAN": {"work_function_eV": 3.97, "largest_move_from_the_crystal's_sites_ang": 0.27, "gain_over_the_plane's_own_cell_by_reconstructing_J_per_m2": 0.15}, "rigid_opening_with_guests_r2SCAN": {"columns": ["opening_ang", "energy_J_per_m2", "traction_GPa", "largest_moment_muB"], "rows": ["0 | 0.0 | 0.79 | –", "0.25 | 0.399 | 25.6 | –", "0.45 | 1.001 | 33.2 | –", "0.65 | 1.686 | 34.8 | –", "0.9 | 2.527 | 32.0 | –", "1.4 | 3.857 | 21.8 | –", "2.2 | 5.088 | 10.7 | 1.01", "apart | 6.201 | – | 1.27"]}, "rigid_opening_clean_r2SCAN": {"columns": ["opening_ang", "energy_J_per_m2", "traction_GPa", "largest_moment_muB"], "rows": ["0 | 0.0 | -0.46 | –", "0.25 | 0.418 | 31.0 | –", "0.45 | 1.153 | 40.9 | –", "0.65 | 2.0 | 42.9 | –", "0.9 | 3.052 | 40.6 | –", "1.4 | 4.792 | 29.3 | –", "2.2 | 6.391 | 12.4 | 0.62", "apart | 7.573 | – | 0.74"]}, "notes_on_the_results": {"doubts": ["From either of two starts, a single point for PBEsol's value kept under half the moments of the state that it repeats, so it may be another magnetic state's.", "From either of two starts, a single point for RPBE's value kept under half the moments of the state that it repeats, so it may be another magnetic state's.", "r²SCAN gave the host's atoms at the faces moments of up to 1.27 μB, though the crystal isn't a magnet. It tends to overstate metals' magnetism."]}, "run_times": ["r²SCAN relaxation of the crystal, in VASP (1 atoms): 178 s on 16 vCPUs (AMD EPYC).", "a search of cuts and their faces on the learned potential PET-MAD (10 atoms): 68 s on 16 vCPUs (Intel Xeon).", "r²SCAN relaxation of a slab, in VASP (10 atoms): 504 s on 16 vCPUs (AMD EPYC).", "r²SCAN trial of moments, in VASP (10 atoms): 2,384 s on 16 vCPUs (AMD EPYC).", "r²SCAN relaxation of a slab, from a shake, in VASP (10 atoms): 1,091 s on 16 vCPUs (AMD EPYC).", "a search of faces in a wider cell on the learned potential PET-MAD (40 atoms): 252 s on 16 vCPUs (Intel Xeon).", "r²SCAN relaxation of a slab, in VASP, 3 runs (40 atoms): 1,081 to 6,401 s each on 32 vCPUs (AMD EPYC).", "r²SCAN trial of moments, in VASP (40 atoms): 6,161 s on 32 vCPUs (AMD EPYC).", "r²SCAN relaxation of a slab, from a shake, in VASP (40 atoms): 6,433 s on 32 vCPUs (AMD EPYC).", "a search of a guest's sites on the learned potential PET-MAD (40 atoms): 114 s on 16 vCPUs (AMD EPYC).", "r²SCAN single point of the closed cell, in VASP, 3 runs (40 atoms): 1,000 to 1,833 s each on 32 vCPUs (AMD EPYC).", "r²SCAN single point of a slab, in VASP, 4 runs (40 atoms): 3,921 to 6,980 s each on 32 vCPUs (AMD EPYC, Intel Xeon).", "r²SCAN single point of a partly opened cut, in VASP, 12 runs (40 atoms): 1,356 to 6,463 s each on 32 vCPUs (AMD EPYC, Intel Xeon).", "PBEsol relaxation of the crystal, in VASP (1 atoms): 78 s on 16 vCPUs (AMD EPYC).", "PBEsol single point of the closed cell, in VASP, 2 runs (40 atoms): 855 to 1,273 s each on 32 vCPUs (AMD EPYC, Intel Xeon).", "PBEsol single point of a slab, in VASP, 6 runs (40 atoms): 1,994 to 6,615 s each on 32 vCPUs (AMD EPYC, Intel Xeon).", "PBEsol single point of a partly opened cut, in VASP, 2 runs (40 atoms): 907 to 1,381 s each on 32 vCPUs (AMD EPYC, Intel Xeon).", "RPBE relaxation of the crystal, in VASP (1 atoms): 36 s on 16 vCPUs (AMD EPYC).", "RPBE single point of the closed cell, in VASP, 2 runs (40 atoms): 942 to 1,452 s each on 32 vCPUs (AMD EPYC, Intel Xeon).", "RPBE single point of a slab, in VASP, 6 runs (40 atoms): 1,734 to 6,285 s each on 32 vCPUs (AMD EPYC, Intel Xeon).", "RPBE single point of a partly opened cut, in VASP, 2 runs (40 atoms): 847 to 1,425 s each on 32 vCPUs (AMD EPYC).", "r²SCAN+rVV10 single point of the closed cell, in VASP, 2 runs (40 atoms): 1,224 to 2,365 s each on 32 vCPUs (AMD EPYC).", "r²SCAN+rVV10 single point of a slab, in VASP, 4 runs (40 atoms): 1,966 to 8,287 s each on 32 vCPUs (AMD EPYC, Intel Xeon).", "r²SCAN+rVV10 single point of a partly opened cut, in VASP, 2 runs (40 atoms): 1,623 to 1,626 s each on 32 vCPUs (AMD EPYC).", "r²SCAN relaxation of the crystal with its guest, in VASP (40 atoms): 2,638 s on 32 vCPUs (AMD EPYC)."]}